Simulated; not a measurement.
{"formula": "LiSrSnN", "space_group": "I4mm", "property": "Bader charges", "method": {"name": "r²SCAN, with Bader's analysis of the density", "program": "our DFT code", "known_error": "In our tests on over 100 crystals, our DFT code's and VASP's mean charges of an element differed by 0.01 e in the median, and by about 0.3 e at most, in perchlorates, where our DFT code's match a calculation with all the electrons."}, "notes": ["A Bader charge is not an oxidation state: in a salt it's usually smaller, and in an alloy it also counts how the atoms share the space.", "Our own script averages the atoms' charges, and gives any maximum of the density on a bond between two like atoms of a non-metal or metalloid to those atoms.", "Electrons between the atoms, as in an electride, count as an atom's unless the density has a maximum there.", "The values leave out spin–orbit coupling."], "structure": {"cell": {"a": 3.807, "c": 10.976}, "sites": [["Li", "2a", 0, 0, 0], ["Sr", "2a", 0, 0, 0.329], ["Sn", "2a", 0, 0, 0.6361], ["N", "2a", 0, 0, 0.8244]], "relaxed_in": "r²SCAN", "starting_structure": "a guess, made by putting other elements into another crystal's structure, and relaxing or resizing it with learned potentials"}, "values": {"mean_charges_e": {"Li": 0.86, "Sr": 1.42, "Sn": -0.46, "N": -1.82}, "mean_basin_volumes_Å3": {"Li": 3.8, "Sr": 18.3, "Sn": 37.9, "N": 19.6}}, "ground_state": {"method": "r²SCAN", "program": "our DFT code", "energy_above_hull_meV_per_atom": 5, "magnetic_order": "none"}, "run_times": {"this_property": ["Our DFT code, r²SCAN single point with Bader charges (4 atoms, 2,700 k-points): 28 s on 4 vCPUs (Intel Xeon)."]}}